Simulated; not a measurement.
{"formula": "FrKSe5", "space_group": "Cm", "property": "orbital make-up of the electronic states", "method": {"name": "r²SCAN+rVV10, with Löwdin's projections of the states", "program": "our DFT code", "known_error": "In our tests on 61 crystals, our DFT code and VASP agreed within 0.05 eV on a centre and 1 point on a share nine times in ten, but another choice of orbitals often changes a share by 10 to 60% of itself, and typically moves a centre by 0.1 eV, or by 0.3 for an early metal's d and 0.7 for a metal's p."}, "notes": ["Our DFT code projects the states on free atoms' orbitals, made orthogonal by Löwdin's method, and our own script averages over energy, so counts and shares are approximate.", "A shell's centre is the mean energy of the middle 80% of its filled states, over all its element's atoms, and its marks are the means around their 10% and 90% points. Its count includes its share of the bonds, so a formally empty shell has one too.", "Energies are from the valence-band top, and states are counted down to −17 eV. A shell may have gaps between its marks, so its centre is a mean and needn't be a level. Weight in a distant band can pull a mark far out, and the centre too.", "The shares of the highest filled and the lowest empty state are means over any states that are degenerate with them. Those within 0.3 eV can differ, since a flatter band nearby can outweigh that state.", "The rest of the states lies in shells that aren't named, such as most elements' outer s, or in no orbital, as between the atoms. Most metals' empty p shells aren't projected on, so their neighbours' counts and shares take in part of that weight.", "These states are calculated without spin–orbit coupling, which would split Se 4p.", "The remaining notes are on the crystal's structure and ground state.", "Nearly all the compounds of Fr from which the hull is built are copies of like elements' compounds, so a missing competing phase is likelier than usual.", "The gap in r²SCAN+rVV10 is typically 20 to 30% too narrow, by our tests."], "caution": "The crystal's structure or ground state is in some doubt; see the notes after the results.", "values": {"filled_shells": {"K 3p": {"electrons_per_atom": 6.0, "centre_eV": -13.78, "lower_mark_eV": -13.9, "upper_mark_eV": -13.7}, "Se 4p": {"electrons_per_atom": 4.4, "centre_eV": -2.7, "lower_mark_eV": -6.5, "upper_mark_eV": -0.4}}, "shares_within_0.3_eV_of_the_valence_band_top_percent": {"Se 4p": 97, "the rest": 3}, "shares_within_0.3_eV_of_the_conduction_band_bottom_percent": {"Se 4p": 82, "the rest": 18}, "shares_of_the_highest_filled_state_percent": {"Se 4p": 98, "the rest": 2}, "shares_of_the_lowest_empty_state_percent": {"Se 4p": 76, "the rest": 24}}, "structure": {"cell": {"a": 11.973, "b": 8.981, "c": 4.842, "beta": 120.01}, "sites": [["Fr", "2a", 0, 0, 0], ["K", "2a", 0.3679, 0, 0.7637], ["Se", "2a", 0.6621, 0, 0.4497], ["Se", "4b", 0.11, 0.2925, 0.6724], ["Se", "4b", 0.2969, 0.25, 0.1735]], "relaxed_in": "r²SCAN+rVV10", "starting_structure": "a guess, made by putting other elements into another crystal's structure, with its cell estimated from like compounds, by learned potentials and a fit to DFT's volumes"}, "ground_state": {"method": "r²SCAN+rVV10", "program": "our DFT code", "energy_above_hull_meV_per_atom": 30, "magnetic_order": "none"}, "notes_on_the_results": {"notes": ["The highest energy at which K 3p holds most of the states is −13.69 eV, and the next band begins 0.45 eV above that.", "The remaining notes are on the crystal's structure and ground state.", "The crystal's relaxation moved far from the starting structure."]}, "run_times": {"this_property": ["Our DFT code, r²SCAN+rVV10 single point with density of states (7 atoms, 96 k-points, 768-point k-mesh for the density of states): 63 s on 16 vCPUs (Intel Xeon)."]}}